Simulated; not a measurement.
{"property": "cleavage", "host": "GaN", "host_structure": "wurtzite", "plane": "(1 0 -1 1)", "series": ["The cleavage of wurtzite GaN", "The cleavage of wurtzite crystals on (1 0 -1 1)"], "definition": "The work of separation is the energy to part the crystal at a cut, per unit area, and so is the sum of the two new faces' energies. The rigid one moves the two sides apart with no atom relaxed, and the traction is its slope with the opening. The cut is the one with the lowest relaxed work that was found in the plane's own cell, and the lowest work also counts any wider cell that was searched. Griffith's toughness is the stress intensity at which a sharp mode-I crack on this plane releases the lowest work, by anisotropic elasticity in plane strain. It is given as a range over the directions of the crack's front. It leaves out lattice trapping and plastic flow, so a ductile metal's real toughness is far higher. The z axis is the plane's normal, so a slab's upper face is (1 0 -1 1).", "method": "r²SCAN in VASP 6.6.1 (a patched build), on 32 atoms that are 19.5 Å thick, in a cell of 3.19 × 6.09 Å at 75°, with about 12.5 Å of vacuum once they're apart. The learned potential PET-MAD ranked 13 cuts of the plane's own cell, and searched the lowest for other forms, in 194 relaxations from shakes and bursts of heat. r²SCAN then relaxed the starts that are listed, and every value and structure here is DFT's. No atom was added or removed, and a reconstruction of a longer period would be missed. Forms in which N or O pairs as in a molecule were left out, where there was any other. Proposed forms in which a layer peels off were left out, since in a metastable crystal they begin another phase. So were clean faces on which the search's heat or hard shakes had put an atom on another element's site, or sunk one metal below another, which takes diffusion. The slab's middle, with 8 of its atoms, was held as in the crystal. The rest was relaxed on 27 k-points, and the energy is on 72 k-points, with Gaussian smearing of 0.1 eV and, where its faces differ, a dipole correction. A relaxation had that only if the slab has a gap and its two vacuum levels differ by over 1 eV. The closed cell has the same points in the plane, and its cut was opened by lengthening its third vector, with fewer points along that as it opens. All values are from plane waves to 600 eV and the PAW datasets Ga_h and N_GW_new. Stresses were corrected for the basis's Pulay stress. Moments, parallel on each face, were tried on the atoms that lose bonds, in the rigid cut and in any low slab with a gap under 0.6 eV. A magnetic state is given if it's over 4 meV lower, so where moments are just setting in, a traction can be too high by a few per cent of the peak. PBEsol and r²SCAN+rVV10 repeated the key energies, and the traction at r²SCAN's peak, as single points on its structures, strained to their own lattices, but for r²SCAN+rVV10, which is on r²SCAN's. HSE06 repeated the relaxed work on the unstrained structures and 12 k-points, with r²SCAN's change to the finer mesh added. The other functionals had the starting moments of r²SCAN's magnetic states, and tried no others. Bader's charges are from critic2. Neighbours are listed out to 2.38 Å, or to 1.22 times the nearest one's distance if that is more, and gaps are those on the k-mesh. There is no spin–orbit coupling, zero-point motion or temperature.", "known_errors": "On the cases calculated so far, the main method missed its check against published measurements, most of them taken from abstracts or at second hand: Griffith's toughness was off by 31% (0.18 MPa√m) at the median of 37 measured planes of brittle crystals, and too low in 25, and the order was right in 92% of the pairs whose measurements differ by over 30%. The plane of lowest toughness was one that is seen to cleave most readily in 36 of 47 crystals. In a sample of planes, a finer k-mesh or a thicker slab moved the work by under 1%, but by 3% where a face reconstructs deeply. Single points in a second code, our DFT code, on the same structures gave most works within 2%, and all within about 4%. With dispersion a slab still attracts its images: twice the vacuum raised such functionals' works by up to 0.013 J/m², which is 3% of a layered crystal's. A harder search of the wider cells was then added wherever a wider form competes, except in metallic elements, but such a plane may have a still lower one. The traction is that of the cut of the lowest rigid work, and on the learned potential another cut's peak is over 10% lower in 4% of planes.", "doubts": ["Some of these results are doubtful; see the notes after them."], "rigid_work_of_separation_J_per_m2": {"r2SCAN": 6.67, "PBEsol": 6.5, "r2SCAN+rVV10": 7.11}, "relaxed_work_of_separation_J_per_m2": {"r2SCAN": 5.71, "PBEsol": 5.52, "r2SCAN+rVV10": 6.15, "HSE06": 5.81}, "agreement_on_the_relaxed_work": "The methods span 0.63 J/m², or 11% of their mean size.", "peak_traction_GPa": {"r2SCAN": 46.5, "PBEsol": 44.5, "r2SCAN+rVV10": 47.6}, "agreement_on_the_traction": "The methods span 3.1 GPa, or 7% of their mean size.", "opening_at_the_peak_r2SCAN_ang": 0.6, "cut": {"bonds_broken_in_the_cell": "2 Ga–N of 1.95 Å, 1 Ga–N of 1.96 Å", "outermost_atoms": "1 Ga on both faces", "gap_between_its_atomic_planes_ang": 0.41, "bonds_broken_per_nm2": 16.0, "rigid_work_per_broken_bond_r2SCAN_eV": 2.6}, "perfect_crystal_r2SCAN": {"space_group": "P6_3mc (186)", "conventional_cell_to_which_the_indices_refer": {"a_ang": 3.187, "c_ang": 5.192, "gamma": 120.0}, "gap_eV": 2.31, "atoms": [{"element": "Ga", "neighbours_ang": "4 N at 1.950", "bader_charge_e": 1.63}, {"element": "N", "neighbours_ang": "4 Ga at 1.950", "bader_charge_e": -1.63}]}, "rigid_opening_r2SCAN": {"columns": ["opening_ang", "energy_J_per_m2", "traction_GPa", "gap_eV", "largest_moment_muB"], "rows": ["0 | 0.0 | -0.04 | 2.31 | –", "0.15 | 0.195 | 24.4 | 2.24 | –", "0.3 | 0.671 | 37.8 | 2.12 | –", "0.45 | 1.295 | 44.9 | 1.95 | –", "0.6 | 1.98 | 46.5 | 1.72 | –", "0.8 | 2.897 | 44.5 | 1.35 | –", "1.05 | 3.94 | 38.4 | 0.85 | –", "1.4 | 5.1 | 28.1 | 0.23 | –", "1.9 | 6.076 | 10.8 | 0.0 | 0.23", "2.6 | 6.467 | 2.61 | 0.0 | 0.33", "3.6 | 6.611 | 0.81 | 0.0 | 0.36", "apart | 6.667 | – | 0.0 | 0.34"]}, "starts_on_the_coarser_mesh_r2SCAN": [{"start": "the rigid cut", "work_J_per_m2": 5.84}, {"start": "the rigid cut", "cut": {"bonds_broken_in_the_cell": "2 Ga–N of 1.95 Å, 1 Ga–N of 1.96 Å", "outermost_atoms": "1 N on both faces", "gap_between_its_atomic_planes_ang": 0.41}, "work_J_per_m2": 6.68}, {"start": "the rigid cut", "cut": {"bonds_broken_in_the_cell": "3 Ga–N of 1.95 Å, 2 Ga–N of 1.96 Å", "outermost_atoms": "1 N on the upper face and 1 Ga on the lower", "shape": "the sides interlock by 0.92 Å"}, "work_J_per_m2": 8.89}, {"start": "the potential's lowest", "cut": {"bonds_broken_in_the_cell": "2 Ga–N of 1.95 Å, 1 Ga–N of 1.96 Å", "outermost_atoms": "1 N on both faces", "gap_between_its_atomic_planes_ang": 0.41}, "work_J_per_m2": 6.17}, {"start": "the potential's lowest", "cut": {"bonds_broken_in_the_cell": "3 Ga–N of 1.95 Å, 2 Ga–N of 1.96 Å", "outermost_atoms": "1 N on the upper face and 1 Ga on the lower", "shape": "the sides interlock by 0.92 Å"}, "work_J_per_m2": 7.78}, {"start": "a trial of moments", "work_J_per_m2": 5.71, "ended": "as the one given"}, {"start": "a trial of moments", "cut": {"bonds_broken_in_the_cell": "2 Ga–N of 1.95 Å, 1 Ga–N of 1.96 Å", "outermost_atoms": "1 N on both faces", "gap_between_its_atomic_planes_ang": 0.41}, "work_J_per_m2": 6.3}, {"start": "a trial of moments", "cut": {"bonds_broken_in_the_cell": "2 Ga–N of 1.95 Å, 1 Ga–N of 1.96 Å", "outermost_atoms": "1 N on both faces", "gap_between_its_atomic_planes_ang": 0.41}, "work_J_per_m2": 5.98}, {"start": "a trial of moments", "cut": {"bonds_broken_in_the_cell": "3 Ga–N of 1.95 Å, 2 Ga–N of 1.96 Å", "outermost_atoms": "1 N on the upper face and 1 Ga on the lower", "shape": "the sides interlock by 0.92 Å"}, "work_J_per_m2": 7.77}, {"start": "a shake of the best", "work_J_per_m2": 5.71}], "relaxed_slab_r2SCAN": {"slab_gap_eV": 0.0, "work_function_eV": {"upper_face": 4.39, "lower_face": 4.94}, "moment_muB_per_cell": 1.34, "outermost_atoms_of_the_upper_face": [{"element": "Ga", "depth_ang": 0.0, "moved_outwards_ang": -0.28, "moved_sideways_ang": 1.03, "neighbours_ang": "2 N at 1.940, 1 N at 2.120", "bader_charge_e": 1.17, "moment_muB": 0.14}, {"element": "N", "depth_ang": 0.82, "moved_outwards_ang": 0.02, "moved_sideways_ang": 0.15, "neighbours_ang": "2 Ga at 1.940, 1 Ga at 1.961, 1 Ga at 2.032", "bader_charge_e": -1.57, "moment_muB": 0.13}, {"element": "N", "depth_ang": 1.24, "moved_outwards_ang": 0.01, "moved_sideways_ang": 0.1, "neighbours_ang": "2 Ga at 1.918, 1 Ga at 1.974, 1 Ga at 2.120", "bader_charge_e": -1.59, "moment_muB": 0.04}, {"element": "Ga", "depth_ang": 1.96, "moved_outwards_ang": -0.2, "moved_sideways_ang": 0.11, "neighbours_ang": "1 N at 1.887, 2 N at 1.918, 1 N at 2.032", "bader_charge_e": 1.59, "moment_muB": 0.0}, {"element": "Ga", "depth_ang": 1.98, "moved_outwards_ang": 0.19, "moved_sideways_ang": 0.0, "neighbours_ang": "1 N at 1.961, 1 N at 1.974, 2 N at 1.990", "bader_charge_e": 1.63, "moment_muB": 0.01}], "outermost_atoms_of_the_lower_face": [{"element": "Ga", "depth_ang": 0.0, "moved_outwards_ang": -0.3, "moved_sideways_ang": 0.07, "neighbours_ang": "2 N at 1.844, 1 N at 1.859", "bader_charge_e": 1.52, "moment_muB": 0.0}, {"element": "N", "depth_ang": 0.22, "moved_outwards_ang": 0.0, "moved_sideways_ang": 0.02, "neighbours_ang": "2 Ga at 1.844, 1 Ga at 1.962", "bader_charge_e": -1.42, "moment_muB": 0.22}, {"element": "N", "depth_ang": 0.67, "moved_outwards_ang": -0.05, "moved_sideways_ang": 0.07, "neighbours_ang": "1 Ga at 1.859, 2 Ga at 1.905", "bader_charge_e": -1.38, "moment_muB": 0.29}, {"element": "Ga", "depth_ang": 1.69, "moved_outwards_ang": 0.05, "moved_sideways_ang": 0.02, "neighbours_ang": "2 N at 1.905, 1 N at 1.956, 1 N at 2.010", "bader_charge_e": 1.64, "moment_muB": -0.01}, {"element": "Ga", "depth_ang": 2.15, "moved_outwards_ang": -0.01, "moved_sideways_ang": 0.02, "neighbours_ang": "2 N at 1.938, 1 N at 1.962, 1 N at 1.976", "bader_charge_e": 1.62, "moment_muB": 0.0}], "structure": {"cell_ang": [[3.187, 0.0, 0.0], [1.594, 5.88, 0.0], [0.0, 0.0, 31.6]], "atoms_ang": ["Ga -1.594 0.506 6.546", "N -1.594 -4.473 6.765", "N -1.594 -1.229 7.214", "Ga 0.000 -1.453 8.233", "Ga 0.000 1.752 8.696", "N 0.000 -3.150 9.205", "N 0.000 0.004 9.618", "Ga 1.594 -0.134 10.707", "Ga 1.594 3.028 11.126", "N 1.594 -1.861 11.645", "N 1.594 1.298 12.049", "Ga 3.187 1.163 13.143", "Ga 3.187 4.319 13.562", "N 3.187 -0.564 14.074", "N 3.187 2.592 14.480", "Ga 4.781 2.459 15.593", "Ga 4.781 5.614 15.999", "N 4.781 0.732 16.511", "N 4.781 3.888 16.917", "Ga 6.375 3.754 18.030", "Ga 6.375 6.914 18.413", "N 6.375 2.012 18.941", "N 6.375 5.205 19.361", "Ga 7.968 5.081 20.458", "Ga 7.968 8.150 20.859", "N 7.968 3.299 21.270", "N 7.968 6.459 21.901", "Ga 9.562 6.348 23.088", "Ga 9.562 9.610 23.107", "N 9.562 4.517 23.828", "N 9.562 7.929 24.248", "Ga 11.156 8.675 25.064"]}}, "notes_on_the_results": {"doubts": ["From either of two starts, a single point for PBEsol's value kept under half the moments of the state that it repeats, so it may be another magnetic state's.", "The cut's two faces differ, and charge or a field can pass between them through so thin a slab. The work may then depend on its thickness. The rigid cut has no gap, as is usual for a polar cut, whose work may be much lower with a stepped cut in a larger cell than was searched.", "r²SCAN gave no result in the wider cells, so a reconstruction may have been missed. Our computing time ended before its runs did.", "A form in a wider cell had already reached a work about 3% lower, on the coarser mesh. So the relaxed work isn't this plane's lowest, and no toughness is given."]}, "run_times": ["r²SCAN relaxation of the crystal, in VASP (4 atoms): 266 s on 16 vCPUs (AMD EPYC).", "a search of cuts and their faces on the learned potential PET-MAD, 2 runs (32 atoms): 589 to 792 s each on 16 vCPUs (AMD EPYC).", "r²SCAN relaxation of a slab, in VASP, 11 runs (32 atoms): 2,266 to 6,906 s each on 16 vCPUs (AMD EPYC, Intel Xeon).", "r²SCAN trial of moments, in VASP, 2 runs (32 atoms): 3,350 to 3,898 s each on 16 vCPUs (AMD EPYC).", "r²SCAN relaxation of a slab, from a shake, in VASP (32 atoms): 4,551 s on 16 vCPUs (Intel Xeon).", "r²SCAN single point of a slab, in VASP, 6 runs (32 atoms): 734 to 7,614 s each on 16 vCPUs (AMD EPYC, Intel Xeon).", "r²SCAN single point of the closed cell, in VASP, 2 runs (32 atoms): 181 to 1,140 s each on 16 vCPUs (AMD EPYC).", "r²SCAN single point of a partly opened cut, in VASP, 10 runs (32 atoms): 1,403 to 6,882 s each on 16 vCPUs (AMD EPYC, Intel Xeon).", "PBEsol relaxation of the crystal, in VASP (4 atoms): 34 s on 16 vCPUs (AMD EPYC).", "PBEsol single point of the closed cell, in VASP (32 atoms): 604 s on 16 vCPUs (AMD EPYC).", "PBEsol single point of a slab, in VASP, 4 runs (32 atoms): 1,975 to 2,910 s each on 16 vCPUs (AMD EPYC).", "PBEsol single point of a partly opened cut, in VASP (32 atoms): 670 s on 16 vCPUs (AMD EPYC).", "r²SCAN+rVV10 single point of the closed cell, in VASP (32 atoms): 1,377 s on 16 vCPUs (Intel Xeon).", "r²SCAN+rVV10 single point of a slab, in VASP, 3 runs (32 atoms): 4,496 to 11,596 s each on 16 vCPUs (AMD EPYC).", "r²SCAN+rVV10 single point of a partly opened cut, in VASP (32 atoms): 1,665 s on 16 vCPUs (AMD EPYC).", "HSE06 single point of the closed cell, in VASP (32 atoms): 3,107 s on 32 vCPUs (Intel Xeon).", "HSE06 single point of a slab, in VASP (32 atoms): 9,495 s on 32 vCPUs (Intel Xeon).", "a search of faces in a wider cell on the learned potential PET-MAD, 8 runs (64 atoms): 1,926 to 6,257 s each on 16 vCPUs (AMD EPYC).", "r²SCAN relaxation of a slab, in VASP, 16 runs (64 atoms): 3,464 to 24,102 s each on 32 vCPUs (AMD EPYC, Intel Xeon).", "r²SCAN trial of moments, in VASP, 2 runs (64 atoms): 8,278 to 10,831 s each on 32 vCPUs (AMD EPYC, Intel Xeon).", "r²SCAN phonons and stiffness of the unstrained crystal, in VASP (32 atoms): 2,977 s on 32 vCPUs (AMD EPYC)."]}